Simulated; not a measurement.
{"formula": "P2I2O9", "space_group": "Cc", "property": "Bader charges", "method": {"name": "r²SCAN, with Bader's analysis of the density", "program": "our DFT code", "known_error": "In our tests on over 100 crystals, our DFT code's and VASP's mean charges of an element differed by 0.01 e in the median, and by about 0.3 e at most, in perchlorates, where our DFT code's match a calculation with all the electrons."}, "notes": ["Sites are numbered by element in the order of the structure's list, and are given only where an element's atoms differ by 0.05 e or more.", "A Bader charge is not an oxidation state: in a salt it's usually smaller, and in an alloy it also counts how the atoms share the space.", "Our own script averages the atoms' charges, and gives any maximum of the density on a bond between two like atoms of a non-metal or metalloid to those atoms.", "The values leave out spin–orbit coupling.", "The remaining notes are on the crystal's structure and ground state.", "The gap in r²SCAN is typically 20 to 30% too narrow, by our tests."], "structure": {"cell": {"a": 5.241, "b": 14.915, "c": 10.227, "beta": 91.85}, "sites": [["P", "4a", 0, 0.1355, 0], ["P", "4a", 0.0337, 0.1444, 0.5662], ["I", "4a", 0.0197, 0.4934, 0.042], ["I", "4a", 0.2601, 0.218, 0.2811], ["O", "4a", 0.0107, 0.1588, 0.1476], ["O", "4a", 0.0158, 0.153, 0.4168], ["O", "4a", 0.0309, 0.2207, 0.9165], ["O", "4a", 0.1996, 0.0654, 0.9637], ["O", "4a", 0.2301, 0.4, 0.4646], ["O", "4a", 0.304, 0.1201, 0.6167], ["O", "4a", 0.3471, 0.4275, 0.1159], ["O", "4a", 0.4577, 0.1249, 0.2861], ["O", "4a", 0.4661, 0.2632, 0.1257]], "relaxed_in": "r²SCAN", "starting_structure": "a guess, made by putting other elements into another crystal's structure, and relaxing or resizing it with learned potentials"}, "values": {"mean_charges_e": {"P": 3.87, "I": 2.29, "O": -1.37}, "charges_of_unlike_sites_e": {"I1": 1.82, "I2": 2.76, "O1": -1.42, "O2": -1.42, "O3": -1.42, "O4": -1.43, "O5": -1.4, "O6": -1.41, "O7": -1.41, "O8": -0.99, "O9": -1.41}, "mean_basin_volumes_Å3": {"P": 2.9, "I": 20.0, "O": 16.4}}, "ground_state": {"method": "r²SCAN", "program": "our DFT code", "energy_above_hull_meV_per_atom": 0, "magnetic_order": "none"}, "notes_on_the_results": {"notes": ["The basins leave out 3% of the cell, where the density is under 0.001 electrons per bohr³."]}, "run_times": {"this_property": ["Our DFT code, r²SCAN single point with Bader charges (26 atoms, 96 k-points): 36 s on 16 vCPUs (Intel Xeon)."]}}